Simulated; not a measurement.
{"material": "amorphous Ge₉Sb₈Te₇₀.₅Se₁₂.₄", "family": "chalcogenide glasses", "design": {"Ge": 9, "As": 0, "Sb": 8, "Si": 0, "Ga": 0, "chalcogens": {"Te": 85, "Se": 15}}, "nominal_atomic_percent": {"Ge": 9, "Sb": 8, "Te": 70.55, "Se": 12.45}, "method": "One small cell of this glass, which a learned potential quenched from the melt. r²SCAN-D3 in the DFT code relaxed the atoms without spin, in a cell whose volume the potential had set, and HSE06 was run on the result. A gap lies between a cell's highest filled and lowest empty levels at Γ. The gap without tail states leaves about four orbitals per hundred atoms out of each band. The formation energy is from the elements' crystals, with no correction. The quench is many orders of magnitude faster than any real melt's, and the glass has no hydrogen or pores, so a deposited film may be denser or lighter. This composition may crystallise or unmix when it is really melted. In tests r²SCAN-D3 lowered the potential's resting cells by 20 to 75 meV/atom, so the potential's structures are approximate.", "check_against_measurements": "None of these values has been checked against measurements.", "atoms_in_the_cell": {"Ge": 7, "Sb": 6, "Se": 10, "Te": 55}, "shows_crystalline_order": false, "formation_energy_ev_per_atom": 0.044, "r2scan_gap_ev": 0.604, "r2scan_gap_without_tail_states_ev": 0.988, "hse06_gap_ev": 0.923, "hse06_gap_without_tail_states_ev": 1.315, "relaxation": {"converged": true, "steps": 32, "energy_change_ev": -4.129, "largest_force_left_ev_per_angstrom": 0.039}, "structure_from_the_learned_potential": {"cubic_cell_side_angstrom": 13.974, "positions_angstrom": {"Ge": [[9.596, 5.145, 7.599], [11.673, 0.05, 9.814], [13.954, 7.947, 13.611], [13.396, 1.208, 6.878], [1.054, 4.497, 12.144], [8.843, 2.204, 6.236], [11.692, 6.198, 10.736]], "Sb": [[9.103, 4.628, 13.631], [6.679, 6.457, 5.492], [12.934, 13.549, 13.475], [6.086, 9.307, 12.89], [8.451, 10.818, 6.754], [4.761, 11.49, 7.138]], "Se": [[10.331, 9.429, 8.325], [4.6, 11.441, 12.686], [6.562, 10.116, 8.405], [2.116, 2.045, 4.269], [6.551, 12.468, 5.54], [11.349, 0.34, 5.963], [0.872, 10.052, 0.326], [8.939, 3.071, 8.54], [11.103, 0.762, 12.022], [12.879, 1.95, 9.062]], "Te": [[1.421, 6.317, 3.644], [0.727, 8.947, 4.286], [10.581, 10.337, 13.238], [5.972, 1.894, 5.875], [12.444, 4.251, 12.297], [7.658, 6.795, 8.165], [4.286, 3.708, 10.285], [0.961, 13.145, 11.533], [1.675, 4.932, 9.668], [8.553, 10.12, 11.175], [9.442, 4.591, 5.035], [9.345, 13.425, 8.674], [3.15, 7.024, 7.489], [8.5, 6.696, 1.484], [4.461, 8.37, 5.398], [7.993, 12.947, 11.078], [4.612, 8.069, 10.779], [5.856, 13.144, 0.181], [12.783, 10.973, 1.613], [11.902, 7.302, 1.188], [4.364, 8.318, 1.401], [2.803, 1.181, 8.498], [12.08, 5.726, 8.201], [6.528, 3.138, 13.728], [9.923, 11.786, 3.27], [2.206, 2.296, 12.994], [3.498, 3.874, 3.033], [6.493, 1.851, 11.182], [12.148, 10.349, 6.866], [6.181, 2.57, 3.129], [5.826, 10.164, 3.047], [3.855, 13.817, 2.015], [1.36, 13.396, 6.785], [5.832, 5.994, 2.084], [0.414, 3.338, 5.696], [0.185, 1.74, 0.851], [12.374, 0.649, 3.538], [8.568, 10.541, 1.187], [12.999, 5.219, 2.632], [8.176, 0.084, 3.23], [11.959, 8.52, 4.762], [13.206, 11.914, 9.757], [13.089, 8.36, 11.17], [10.515, 3.007, 1.704], [1.468, 9.213, 8.07], [4.836, 4.347, 6.696], [2.025, 6.339, 13.707], [9.167, 6.575, 11.262], [3.247, 11.471, 3.309], [5.481, 5.48, 12.083], [0.069, 12.346, 3.86], [9.217, 0.766, 0.727], [5.035, 13.687, 9.037], [8.536, 8.721, 4.694], [2.877, 10.301, 10.191]]}}, "structure_relaxed_by_dft": {"cubic_cell_side_angstrom": 13.974, "positions_angstrom": {"Ge": [[9.743, 5.191, 7.629], [11.551, 0.133, 9.682], [13.578, 7.477, 0.103], [13.692, 1.207, 6.813], [1.06, 4.551, 11.912], [8.869, 2.167, 6.454], [11.62, 6.163, 10.74]], "Sb": [[9.183, 4.548, 13.361], [7.268, 6.652, 5.225], [12.361, 13.842, 13.519], [6.051, 9.5, 13.02], [8.755, 10.902, 6.663], [4.765, 11.056, 7.045]], "Se": [[10.559, 9.819, 8.22], [5.053, 11.862, 12.475], [6.822, 10.089, 8.242], [2.484, 1.673, 4.144], [6.084, 12.421, 5.275], [11.643, 0.866, 5.641], [0.657, 9.522, 0.777], [9.258, 3.144, 8.661], [10.783, 0.991, 11.751], [13.052, 1.888, 8.998]], "Te": [[1.838, 6.386, 3.737], [0.877, 8.692, 4.984], [10.448, 9.911, 13.286], [5.765, 2.101, 6.052], [12.458, 4.11, 12.109], [7.798, 6.923, 8.035], [4.035, 3.612, 9.886], [0.432, 12.937, 11.806], [1.537, 5.201, 9.449], [8.63, 10.093, 11.116], [9.566, 4.605, 5.084], [9.192, 13.624, 8.566], [3.411, 7.168, 7.699], [8.492, 6.51, 1.329], [4.589, 8.559, 5.423], [7.84, 12.786, 10.893], [4.685, 8.293, 10.783], [5.537, 13.259, 0.61], [12.69, 11.018, 1.526], [11.842, 6.507, 1.788], [4.311, 8.672, 1.369], [2.473, 0.263, 9.132], [12.078, 6.196, 8.167], [6.613, 3.229, 13.27], [9.778, 12.067, 3.106], [2.242, 2.283, 12.575], [3.603, 3.333, 2.635], [6.069, 1.492, 10.818], [12.145, 10.657, 6.351], [6.27, 3.348, 3.534], [5.768, 10.603, 3.301], [3.035, 13.474, 1.618], [1.283, 13.072, 6.904], [5.647, 6.191, 1.053], [1.253, 3.256, 5.938], [0.051, 2.081, 0.407], [12.667, 0.855, 3.234], [8.411, 10.788, 1.04], [13.651, 4.751, 3.932], [8.118, 0.368, 3.233], [11.996, 8.506, 4.562], [12.608, 11.754, 10.102], [12.926, 8.233, 11.627], [11.08, 2.962, 1.857], [1.501, 9.143, 8.174], [5.686, 4.465, 7.803], [1.796, 6.082, 13.895], [8.998, 6.338, 11.168], [2.973, 11.146, 3.216], [5.133, 5.397, 12.158], [0.064, 12.163, 3.769], [9.179, 1.222, 0.856], [5.161, 0.088, 8.432], [8.783, 8.871, 4.507], [2.482, 9.952, 10.789]]}}, "run_times": ["a learned potential's quench at 0.5 K/ps in LAMMPS, 4 melts to a run, 4 runs (400 to 401 atoms): 3,901 to 4,018 s each on 4 vCPUs (AMD EPYC).", "a learned potential's quench of 6 small cells in LAMMPS (79 atoms): 142 s on 4 vCPUs (AMD EPYC).", "r²SCAN-D3 relaxation, 6 runs (78 to 80 atoms): 228 to 832 s each on 16 vCPUs (AMD EPYC, Intel Xeon).", "r²SCAN-D3 single point, 6 runs (78 to 80 atoms): 8 to 12 s each on 16 vCPUs (AMD EPYC).", "HSE06 single point, 6 runs (78 to 80 atoms): 27 to 66 s each on 16 vCPUs (AMD EPYC, Intel Xeon)."]}